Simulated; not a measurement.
{"material": "amorphous Si₆₃La₂₀Al₁₇ oxynitride with 40% N", "family": "silicate, aluminate and oxynitride glasses", "design": {"Al": 17, "Mg": 0, "Sr": 0, "La": 20, "Y": 0, "Sc": 0, "Ta": 0, "Ti": 0, "nitrogen": 40}, "nominal_atomic_percent": {"Si": 25.07, "La": 7.96, "Al": 6.77, "O": 36.12, "N": 24.08}, "method": "One small cell of this glass, which a learned potential quenched from the melt. r²SCAN in the DFT code relaxed the atoms without spin, in a cell whose volume the potential had set, and HSE06 was run on the result. A gap lies between a cell's highest filled and lowest empty levels at Γ, so tail and defect states count. The formation energy is from the elements' crystals and O₂ and N₂ molecules, with no correction. The quench is many orders of magnitude faster than any real melt's, and the glass has no hydrogen or pores, so a deposited film may be denser or lighter. This composition may crystallise, unmix or lose nitrogen when it is really melted.", "check_against_measurements": "None of these values has been checked against measurements.", "atoms_in_the_cell": {"Al": 5, "La": 6, "N": 19, "O": 28, "Si": 20}, "shows_crystalline_order": false, "formation_energy_ev_per_atom": -2.323, "r2scan_gap_ev": 3.771, "hse06_gap_ev": 4.827, "relaxation": {"converged": true, "steps": 8, "energy_change_ev": -0.136, "largest_force_left_ev_per_angstrom": 0.032}, "structure_from_the_learned_potential": {"cubic_cell_side_angstrom": 10.066, "positions_angstrom": {"Al": [[6.107, 0.424, 7.746], [1.706, 5.197, 5.466], [6.089, 7.691, 9.074], [4.416, 8.374, 6.646], [7.748, 5.308, 9.708]], "La": [[1.481, 0.893, 7.01], [8.415, 5.367, 3.327], [7.101, 8.925, 4.179], [7.319, 1.973, 2.037], [3.045, 3.574, 2.476], [3.101, 5.67, 9.212]], "N": [[5.866, 4.088, 6.197], [4.806, 1.909, 1.485], [6.153, 6.364, 3.288], [1.347, 9.067, 3.697], [5.2, 6.82, 5.955], [9.184, 7.522, 4.723], [7.172, 4.694, 1.337], [0.238, 2.8, 6.684], [8.394, 3.272, 4.68], [4.679, 0.813, 8.898], [3.105, 3.134, 9.749], [4.373, 8.172, 8.539], [9.744, 8.989, 9.949], [8.358, 4.075, 8.428], [5.425, 9.877, 6.136], [3.89, 0.315, 3.704], [6.229, 1.785, 4.473], [3.888, 4.861, 4.334], [0.27, 5.555, 6.655]], "O": [[4.344, 5.322, 1.314], [3.93, 9.372, 1.049], [3.008, 4.618, 6.705], [3.842, 2.275, 5.657], [0.955, 4.247, 8.877], [6.208, 7.083, 0.608], [1.561, 6.918, 0.129], [1.023, 3.961, 4.34], [1.025, 0.608, 1.678], [6.463, 6.091, 8.295], [7.086, 1.928, 7.191], [6.209, 9.883, 2.334], [7.755, 5.898, 5.98], [8.965, 6.47, 10.027], [1.025, 3.509, 1.376], [2.178, 9.761, 9.293], [5.788, 3.215, 9.161], [2.889, 8.962, 5.893], [0.606, 1.468, 4.372], [3.877, 7.7, 3.801], [10.0, 7.248, 2.221], [8.854, 0.136, 3.095], [1.572, 6.51, 4.302], [7.155, 9.136, 8.55], [8.932, 7.641, 7.548], [0.707, 1.662, 9.437], [7.728, 1.669, 9.82], [9.553, 0.061, 7.514]], "Si": [[0.841, 0.178, 0.112], [2.971, 8.988, 4.23], [4.833, 1.034, 5.028], [5.882, 5.834, 1.642], [4.67, 0.32, 2.111], [4.184, 3.942, 5.749], [0.079, 7.36, 0.536], [4.751, 6.371, 4.294], [6.302, 5.702, 6.666], [1.425, 3.083, 9.94], [0.52, 7.584, 3.766], [7.342, 2.755, 8.701], [9.176, 6.714, 6.248], [3.816, 9.513, 9.478], [9.918, 4.169, 7.63], [8.872, 9.005, 8.414], [10.031, 2.899, 5.025], [6.982, 2.82, 5.58], [0.391, 0.329, 3.189], [4.572, 2.272, 9.854]]}}, "structure_relaxed_by_dft": {"cubic_cell_side_angstrom": 10.066, "positions_angstrom": {"Al": [[6.11, 0.446, 7.758], [1.727, 5.19, 5.459], [6.07, 7.688, 9.065], [4.427, 8.4, 6.652], [7.734, 5.322, 9.745]], "La": [[1.485, 0.901, 7.03], [8.433, 5.33, 3.342], [7.099, 8.872, 4.187], [7.344, 1.957, 2.008], [3.057, 3.517, 2.478], [3.115, 5.617, 9.216]], "N": [[5.871, 4.12, 6.158], [4.858, 1.914, 1.464], [6.139, 6.372, 3.269], [1.358, 9.077, 3.714], [5.203, 6.859, 5.917], [9.208, 7.514, 4.737], [7.177, 4.647, 1.356], [0.269, 2.804, 6.697], [8.405, 3.262, 4.71], [4.661, 0.836, 8.888], [3.068, 3.105, 9.844], [4.364, 8.185, 8.541], [9.754, 8.968, 9.943], [8.336, 4.092, 8.435], [5.436, 9.901, 6.136], [3.918, 0.318, 3.705], [6.199, 1.835, 4.437], [3.857, 4.884, 4.332], [0.272, 5.529, 6.65]], "O": [[4.363, 5.28, 1.298], [3.966, 9.383, 1.044], [3.028, 4.625, 6.726], [3.83, 2.297, 5.649], [0.928, 4.23, 8.912], [6.267, 6.993, 0.552], [1.592, 6.923, 0.126], [0.988, 3.986, 4.333], [1.0, 0.598, 1.692], [6.444, 6.12, 8.249], [7.06, 1.959, 7.166], [6.231, 9.86, 2.319], [7.76, 5.914, 5.958], [9.007, 6.422, 0.001], [0.969, 3.495, 1.407], [2.177, 9.786, 9.328], [5.732, 3.272, 9.123], [2.905, 8.978, 5.886], [0.631, 1.488, 4.365], [3.887, 7.721, 3.766], [10.041, 7.246, 2.235], [8.868, 0.117, 3.117], [1.597, 6.542, 4.356], [7.151, 9.117, 8.54], [8.921, 7.613, 7.572], [0.65, 1.655, 9.468], [7.629, 1.65, 9.736], [9.531, 0.035, 7.482]], "Si": [[0.826, 0.178, 0.126], [2.986, 8.996, 4.226], [4.84, 1.057, 5.026], [5.894, 5.791, 1.642], [4.705, 0.332, 2.105], [4.182, 3.959, 5.738], [0.103, 7.351, 0.55], [4.735, 6.38, 4.271], [6.3, 5.735, 6.628], [1.382, 3.068, 9.983], [0.543, 7.587, 3.784], [7.284, 2.792, 8.667], [9.187, 6.702, 6.258], [3.817, 9.529, 9.479], [9.906, 4.167, 7.649], [8.874, 8.994, 8.414], [10.04, 2.903, 5.038], [6.969, 2.83, 5.556], [0.393, 0.326, 3.214], [4.568, 2.288, 9.845]]}}, "run_times": ["a learned potential's quench at 7 K/ps in LAMMPS, 4 melts to a run, 4 runs (397 to 402 atoms): 4,284 to 4,327 s each on 4 vCPUs (AMD EPYC).", "a learned potential's quench of 6 small cells in LAMMPS (78 atoms): 190 s on 4 vCPUs (AMD EPYC).", "r²SCAN relaxation, 6 runs (78 to 80 atoms): 36 to 65 s each on 16 vCPUs (Intel Xeon).", "r²SCAN single point, 6 runs (78 to 80 atoms): 6 to 8 s each on 16 vCPUs (AMD EPYC).", "HSE06 single point, 6 runs (78 to 80 atoms): 12 to 32 s each on 16 vCPUs (AMD EPYC, Intel Xeon)."]}